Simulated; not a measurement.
{"material": "Cmcm CaSO₄(100) on I4/mmm Ba₂ZnN₂(101)", "family": "junctions of semiconductors and insulators", "design": {"substrate": "Ba2ZnN2", "film": "CaSO4", "fit": 1}, "method": "One abrupt interface between two stoichiometric slabs in vacuum, at 0 K, with the film strained to the substrate. Each crystal was relaxed beforehand in r²SCAN+rVV10 in VASP. The learned potential PET-MAD ranked its faces and endings, and with D3 chose the arrangement, and but for a ferromagnet set the film's thinning and inner displacements and each slab's far face, which DFT holds as they are. r²SCAN+rVV10 in our DFT code (PAW, 480 eV, dipole correction) relaxed up to 6 Å on each side of the interface, and the same atoms of each slab alone, for up to three pairs of endings. The values are those of the pair with the highest work of separation less what its two cuts cost in the potential. Band edges are those of the unstrained bulk crystals in HSE06, plus any spin–orbit shift from r²SCAN in VASP, lined up by the atoms' potentials in each slab's middle, and followed to the interface along any field there.", "check_against_measurements": {"summary": "The valence offsets were compared with published measurements on 103 pairs, whatever face was measured, and the conduction offsets on 40, many of them derived from measured gaps. They were 0.91 and 0.93 eV off (root mean square). Half of the valence offsets were within 0.38 eV, but 19 missed by over 1 eV, and the worst by 3.9 eV. Sorted afterwards, those with a face that is said to be made neutral by a partly filled plane, or with a warning of a field, did no better than predicting no change, and those with a gap of over 6 eV were about 1.2 eV off. The work and the dipole are unchecked. About a fifth of the library was added after this comparison: most of its magnets, ordered alloys and semimetals, every crystal of over 24 atoms, and those with Pr, Nd or a noble gas.", "properties": {"valence offset": {"bar": "missed, with a mean error in a change of 0.92 eV, against a bar of 0.35 and 1.76 for predicting no change", "least_change_taken_as_resolved": "0.95 eV"}, "conduction offset": {"bar": "missed, with a mean error in a change of 0.70 eV, against a bar of 0.35 and 1.42 for predicting no change", "least_change_taken_as_resolved": "0.95 eV"}}}, "known_limit": "Our DFT code often warns that a k-mesh, which is shifted off Γ, lacks the crystal's symmetry. For 107 bulk crystals with that warning, the HSE06 gaps were within 0.1 eV of VASP's. Its effect on the slabs is untested.", "warnings": ["Nothing tests whether the two crystals would react, or whether this interface could be grown. Other faces, endings or oxygen contents can give very different values."], "caution": "Some of these results are doubtful; see the notes after them.", "substrate": {"formula": "Ba2ZnN2", "space_group": "I4/mmm", "lattice_lengths_A": [4.146, 4.146, 12.914], "face": "(101)", "cells_in_the_ending": 1, "outer_planes_before_relaxing": "Ba, N at 0.8 Å, Zn at 1.4 Å, N at 1.9 Å", "hse06_gap_eV": 1.18, "spin_orbit_coupling_included": true, "bare_ionisation_energy_eV": 1.94, "bare_electron_affinity_eV": 0.75}, "film": {"formula": "CaSO4", "space_group": "Cmcm", "lattice_lengths_A": [6.945, 6.18, 6.971], "face": "(100)", "cells_in_the_ending": 1, "outer_planes_before_relaxing": "O₂, Ca₂S₂O₄ at 1.2 Å, O₂ at 2.4 Å", "hse06_gap_eV": 8.22, "spin_orbit_coupling_included": false, "bare_ionisation_energy_eV": 8.86, "bare_electron_affinity_eV": 0.65}, "fit": "2 cells of CaSO₄(100) on 3 of Ba₂ZnN₂(101), with [01-1] along [1-3-1], in 84.3 Å² and 234 atoms; the film is strained by +0.6% and −2.7% in the plane and +0.3% along its normal", "values": {"valence_offset_eV": -5.24, "conduction_offset_eV": 1.79, "work_of_separation_J_per_m2": 0.49, "shortest_distance_across_A": 2.28, "interface_dipole_eV": 1.68, "alignment": "straddling (type I), with the lower conduction edge in Ba₂ZnN₂ and the higher valence edge in Ba₂ZnN₂"}, "standard_errors": {}, "definitions": {"valence_offset_eV": "The film's valence edge less the substrate's.", "conduction_offset_eV": "The film's conduction edge less the substrate's.", "work_of_separation_J_per_m2": "The energy to part the interface into two relaxed slabs, with the film still strained.", "shortest_distance_across_A": "The shortest distance between an atom of the substrate and one of the film.", "interface_dipole_eV": "How far joining raises the film's levels against the substrate's, from where a common vacuum level puts them."}, "search": ["the learned potential PET-MAD, with D3's dispersion, relaxed 32 placings, and has a work of separation of 0.70 J/m² for this one", "Ba₂ZnN₂ ends, before relaxing and in one cell of its face, in Ba, N at 0.8 Å, Zn at 1.4 Å, N at 1.9 Å", "CaSO₄ ends, before relaxing and in one cell of its face, in O₂, Ca₂S₂O₄ at 1.2 Å, O₂ at 2.4 Å"], "other_endings": [], "bonding": "shortest distance across 2.28 Å (Ca–N, the film's atom first); contacts within 1.17 times their covalent radii and 0.7 Å of both atoms' shortest: Ca–N 1.2 per nm² at 2.28 Å, O–Ba 8.3 per nm² at 2.77–3.26 Å, Ca–Ba 1.2 per nm² at 3.79 Å", "structure": {"cell_A": [[-6.219, -6.782, 0.0], [6.219, -6.782, 0.0], [0.0, 0.0, 57.6]], "symbols": "Ba N Zn N Ba Ba N Zn N Ba Ba N Zn N Ba Ba N Zn N Ba Ba N Zn N Ba Ba N Zn N Ba Ba N Zn N Ba Ba N Zn N Ba Ba N Zn N Ba Ba N Zn N Ba Ba N Zn N Ba Ba N Zn N Ba Ba N Zn N Ba Ba N Zn N Ba Ba N Zn N Ba Ba N Zn N Ba Ba N Zn N Ba Ba N Zn N Ba O O Ca Ca S S O O O O O O O O Ca Ca S S O O O O O O O O Ca Ca S S O O O O O O O O Ca Ca S S O O O O O O O O Ca Ca S S O O O O O O O O Ca Ca S S O O O O O O O O Ca Ca S S O O O O O O O O Ca Ca S S O O O O O O O O Ca Ca S S O O O O O O O O Ca Ca S S O O O O O O O O Ca Ca S S O O O O O O O O Ca Ca S S O O O O O O", "substrate_atoms": 90, "positions_from_the_learned_potential_A": [[-2.07, -4.29, 6.62], [4.15, -8.85, 7.78], [4.15, -7.05, 7.8], [-0.0, -5.22, 8.09], [-0.0, -2.78, 9.31], [-2.07, -5.84, 10.46], [-2.08, -3.48, 11.39], [4.15, -8.49, 11.83], [0.0, -6.76, 12.39], [0.0, -4.26, 13.19], [-0.0, -0.44, 14.42], [-2.07, -4.72, 15.22], [-2.07, -2.98, 15.78], [4.15, -8.02, 16.34], [0.0, -5.52, 17.14], [-0.0, -1.7, 18.37], [-2.07, -5.98, 19.17], [-2.07, -4.25, 19.73], [-2.07, -2.51, 20.28], [4.15, -6.79, 21.09], [-0.0, -2.97, 22.31], [-0.0, -0.47, 23.12], [-2.07, -5.51, 23.67], [-2.07, -3.74, 24.06], [4.16, -8.17, 25.1], [0.01, -4.48, 26.19], [0.03, -2.05, 27.3], [-2.1, -7.01, 27.64], [-2.08, -5.22, 27.57], [-1.96, -2.93, 28.91], [2.07, -4.29, 6.62], [-4.14, -8.85, 7.78], [-4.15, -7.05, 7.8], [4.14, -5.22, 8.09], [-2.07, -9.57, 9.31], [2.07, -5.84, 10.46], [2.07, -3.48, 11.39], [-4.15, -8.49, 11.83], [4.15, -6.76, 12.39], [-2.07, -11.04, 13.19], [-2.07, -7.22, 14.42], [2.07, -4.72, 15.22], [2.07, -2.98, 15.78], [-4.15, -8.02, 16.34], [4.15, -5.52, 17.14], [-2.07, -8.49, 18.37], [2.07, -5.98, 19.17], [2.07, -4.25, 19.73], [2.07, -2.51, 20.28], [-4.15, -6.79, 21.09], [-2.07, -9.75, 22.31], [-2.07, -7.25, 23.12], [2.07, -5.51, 23.67], [2.07, -3.75, 24.07], [-4.14, -8.16, 25.1], [-2.08, -11.24, 26.2], [-2.1, -8.83, 27.34], [2.1, -6.96, 27.72], [2.08, -5.16, 27.72], [2.06, -2.94, 28.89], [0.0, -11.08, 6.62], [0.0, -8.85, 7.78], [0.0, -7.05, 7.8], [-4.15, -5.22, 8.09], [2.07, -9.57, 9.31], [-0.0, -12.62, 10.46], [-0.0, -10.27, 11.39], [-0.0, -8.49, 11.83], [-4.15, -6.76, 12.39], [2.07, -11.04, 13.19], [2.07, -7.22, 14.42], [0.0, -11.5, 15.22], [0.0, -9.76, 15.78], [-0.0, -8.02, 16.34], [-4.15, -5.52, 17.14], [2.07, -8.49, 18.37], [-0.0, -12.77, 19.17], [0.0, -11.03, 19.73], [0.0, -9.29, 20.28], [0.0, -6.79, 21.09], [2.07, -9.75, 22.31], [2.07, -7.25, 23.12], [0.0, -12.3, 23.67], [-0.01, -10.52, 24.05], [-0.01, -8.18, 25.1], [2.08, -11.17, 26.22], [2.1, -8.77, 27.43], [0.03, -0.23, 27.6], [0.0, -12.02, 27.54], [-0.05, -9.74, 28.91], [2.3, -8.11, 50.97], [-4.05, -4.72, 50.98], [0.08, -4.72, 49.72], [-1.84, -8.11, 49.72], [-3.07, -4.72, 49.91], [1.31, -8.11, 49.9], [0.38, -6.95, 49.96], [-2.14, -5.88, 49.97], [-2.14, -3.56, 49.97], [0.39, -9.28, 49.97], [-3.81, -4.72, 48.62], [2.06, -8.11, 48.61], [-0.91, -8.11, 47.51], [-0.84, -4.73, 47.51], [-3.1, -4.73, 46.34], [1.34, -8.12, 46.34], [0.04, -4.73, 46.32], [-1.79, -8.12, 46.32], [-2.69, -6.94, 46.33], [0.93, -5.9, 46.33], [0.93, -3.55, 46.34], [-2.69, -9.29, 46.34], [-0.82, -4.73, 45.13], [-0.93, -8.12, 45.13], [2.17, -8.12, 44.03], [-3.93, -4.73, 44.03], [0.02, -4.73, 42.84], [-1.77, -8.12, 42.83], [-3.06, -4.73, 42.84], [1.31, -8.12, 42.83], [0.42, -6.94, 42.83], [-2.18, -5.91, 42.83], [-2.18, -3.55, 42.84], [0.42, -9.3, 42.84], [-3.93, -4.73, 41.64], [2.17, -8.12, 41.64], [-0.93, -8.12, 40.54], [-0.82, -4.73, 40.54], [-3.09, -4.73, 39.35], [1.34, -8.12, 39.35], [0.04, -4.73, 39.35], [-1.8, -8.12, 39.35], [-2.69, -6.94, 39.35], [0.93, -5.91, 39.35], [0.93, -3.55, 39.35], [-2.68, -9.3, 39.35], [-0.82, -4.73, 38.16], [-0.93, -8.12, 38.16], [2.17, -8.12, 37.06], [-3.93, -4.73, 37.06], [-0.0, -4.73, 35.94], [-1.75, -8.12, 35.94], [-3.09, -4.73, 35.86], [1.34, -8.13, 35.85], [0.45, -6.95, 35.76], [-2.19, -5.9, 35.79], [-2.19, -3.56, 35.8], [0.43, -9.3, 35.82], [-3.99, -4.72, 34.68], [2.25, -8.16, 34.67], [-1.11, -8.14, 33.49], [-0.65, -4.57, 33.48], [-2.99, -4.61, 32.61], [1.23, -7.97, 32.62], [0.07, -4.59, 32.19], [-1.83, -8.02, 32.2], [-2.71, -6.83, 32.2], [0.97, -5.77, 32.12], [1.01, -3.43, 32.07], [-2.79, -9.16, 32.0], [-0.93, -4.56, 31.12], [-0.83, -7.99, 31.13], [-3.92, -8.11, 50.97], [2.17, -4.72, 50.98], [0.08, -11.51, 49.72], [4.38, -8.11, 49.72], [3.15, -4.72, 49.91], [-4.91, -8.11, 49.9], [-5.84, -6.95, 49.96], [4.08, -5.88, 49.97], [-2.14, -10.34, 49.97], [0.39, -2.49, 49.97], [2.41, -4.72, 48.62], [-4.16, -8.11, 48.61], [-0.91, -1.33, 47.51], [-0.84, -11.51, 47.51], [3.12, -4.73, 46.34], [-4.88, -8.12, 46.34], [0.04, -11.51, 46.32], [4.43, -8.12, 46.32], [3.53, -6.94, 46.33], [-5.29, -5.9, 46.33], [0.93, -10.33, 46.34], [3.53, -9.29, 46.34], [-0.82, -11.51, 45.13], [-0.93, -1.34, 45.13], [-4.04, -8.12, 44.03], [2.29, -4.73, 44.03], [0.02, -11.51, 42.84], [4.45, -8.12, 42.83], [3.15, -4.73, 42.84], [-4.91, -8.12, 42.83], [-5.8, -6.94, 42.83], [4.04, -5.91, 42.83], [-2.18, -10.33, 42.84], [0.42, -2.52, 42.84], [2.29, -4.73, 41.64], [-4.04, -8.12, 41.64], [-0.93, -1.33, 40.54], [-0.82, -11.51, 40.54], [3.13, -4.73, 39.35], [-4.88, -8.12, 39.35], [0.04, -11.51, 39.35], [4.42, -8.12, 39.35], [3.53, -6.94, 39.35], [-5.29, -5.91, 39.35], [0.93, -10.33, 39.35], [3.53, -9.3, 39.35], [-0.82, -11.51, 38.16], [-0.93, -1.34, 38.16], [-4.04, -8.12, 37.06], [2.29, -4.73, 37.06], [-0.0, -11.51, 35.95], [4.47, -8.12, 35.94], [3.13, -4.73, 35.86], [-4.88, -8.13, 35.85], [-5.77, -6.95, 35.76], [4.02, -5.9, 35.79], [-2.19, -10.34, 35.8], [0.43, -2.51, 35.81], [2.22, -4.72, 34.67], [-3.97, -8.15, 34.67], [-1.09, -1.37, 33.5], [-0.67, -11.42, 33.54], [3.23, -4.61, 32.61], [-5.0, -7.98, 32.62], [0.06, -11.39, 32.25], [4.38, -8.02, 32.22], [3.49, -6.84, 32.27], [-5.24, -5.77, 32.14], [0.97, -10.21, 32.16], [3.45, -9.17, 32.01], [-0.94, -11.36, 31.18], [-0.85, -1.17, 31.14]], "relaxed_positions_A": [[-2.07, -4.29, 6.62], [4.15, -8.85, 7.78], [4.15, -7.05, 7.8], [-0.0, -5.22, 8.09], [-0.0, -2.78, 9.31], [-2.07, -5.84, 10.46], [-2.08, -3.48, 11.39], [4.15, -8.49, 11.83], [0.0, -6.76, 12.39], [0.0, -4.26, 13.19], [0.0, -0.44, 14.42], [-2.07, -4.72, 15.22], [-2.07, -2.98, 15.78], [4.15, -8.02, 16.34], [0.0, -5.52, 17.14], [0.0, -1.7, 18.37], [-2.07, -5.98, 19.17], [-2.07, -4.25, 19.73], [-2.07, -2.51, 20.28], [4.15, -6.79, 21.09], [0.0, -2.97, 22.31], [0.0, -0.47, 23.12], [-2.07, -5.51, 23.67], [-2.03, -3.75, 24.13], [4.19, -8.11, 25.03], [0.11, -4.4, 26.27], [0.03, -1.96, 27.22], [-2.03, -6.87, 27.52], [-2.06, -5.09, 27.57], [-1.95, -2.83, 28.85], [2.07, -4.29, 6.62], [-4.14, -8.85, 7.78], [-4.15, -7.05, 7.8], [4.14, -5.22, 8.09], [-2.07, -9.57, 9.31], [2.07, -5.84, 10.46], [2.07, -3.48, 11.39], [-4.15, -8.49, 11.83], [4.15, -6.76, 12.39], [-2.07, -11.04, 13.19], [-2.07, -7.22, 14.42], [2.07, -4.72, 15.22], [2.07, -2.98, 15.78], [-4.15, -8.02, 16.34], [4.15, -5.52, 17.14], [-2.07, -8.49, 18.37], [2.07, -5.98, 19.17], [2.07, -4.25, 19.73], [2.07, -2.51, 20.28], [-4.15, -6.79, 21.09], [-2.07, -9.75, 22.31], [-2.07, -7.25, 23.12], [2.07, -5.51, 23.67], [2.07, -3.78, 24.19], [-4.14, -8.05, 25.0], [-2.15, -11.18, 26.29], [-2.07, -8.7, 27.21], [2.19, -6.69, 28.15], [2.34, -4.91, 28.66], [2.11, -2.33, 28.83], [0.0, -11.08, 6.62], [0.0, -8.85, 7.78], [0.0, -7.05, 7.8], [-4.15, -5.22, 8.09], [2.07, -9.57, 9.31], [-0.0, -12.62, 10.46], [-0.0, -10.27, 11.39], [0.0, -8.49, 11.83], [-4.15, -6.76, 12.39], [2.07, -11.04, 13.19], [2.07, -7.22, 14.42], [0.0, -11.5, 15.22], [0.0, -9.76, 15.78], [0.0, -8.02, 16.34], [-4.15, -5.52, 17.14], [2.07, -8.49, 18.37], [0.0, -12.77, 19.17], [0.0, -11.03, 19.73], [0.0, -9.29, 20.28], [0.0, -6.79, 21.09], [2.07, -9.75, 22.31], [2.07, -7.25, 23.12], [0.0, -12.3, 23.67], [-0.01, -10.52, 24.11], [-0.03, -8.11, 25.03], [2.11, -10.98, 26.19], [2.1, -8.42, 27.52], [-0.0, -0.12, 27.5], [0.05, -11.91, 27.5], [-0.05, -9.67, 28.8], [2.18, -8.15, 50.75], [-4.17, -4.76, 50.76], [-0.03, -4.76, 49.5], [-1.96, -8.15, 49.5], [-3.18, -4.76, 49.69], [1.2, -8.15, 49.68], [0.27, -6.99, 49.75], [-2.25, -5.92, 49.75], [-2.25, -3.6, 49.75], [0.27, -9.32, 49.75], [-3.92, -4.77, 48.4], [1.94, -8.15, 48.39], [-1.03, -8.15, 47.29], [-0.95, -4.77, 47.29], [-3.22, -4.77, 46.12], [1.23, -8.16, 46.12], [-0.08, -4.77, 46.1], [-1.91, -8.16, 46.1], [-2.8, -6.98, 46.11], [0.82, -5.94, 46.12], [0.82, -3.59, 46.12], [-2.8, -9.33, 46.12], [-0.94, -4.77, 44.91], [-1.05, -8.16, 44.91], [2.06, -8.16, 43.81], [-4.04, -4.77, 43.81], [-0.1, -4.77, 42.62], [-1.89, -8.16, 42.61], [-3.18, -4.77, 42.62], [1.2, -8.16, 42.61], [0.31, -6.98, 42.61], [-2.29, -5.95, 42.62], [-2.29, -3.59, 42.62], [0.31, -9.34, 42.62], [-4.05, -4.77, 41.42], [2.06, -8.16, 41.42], [-1.05, -8.16, 40.32], [-0.94, -4.77, 40.32], [-3.21, -4.77, 39.13], [1.22, -8.16, 39.13], [-0.07, -4.77, 39.13], [-1.91, -8.16, 39.13], [-2.8, -6.98, 39.13], [0.82, -5.95, 39.13], [0.81, -3.59, 39.13], [-2.8, -9.34, 39.13], [-0.94, -4.77, 37.94], [-1.05, -8.16, 37.94], [2.06, -8.16, 36.84], [-4.04, -4.77, 36.84], [-0.08, -4.77, 35.61], [-1.91, -8.18, 35.64], [-3.18, -4.76, 35.64], [1.19, -8.19, 35.65], [0.3, -7.01, 35.58], [-2.29, -5.94, 35.61], [-2.28, -3.6, 35.63], [0.28, -9.35, 35.68], [-4.06, -4.75, 34.45], [2.07, -8.24, 34.46], [-1.25, -8.35, 33.32], [-0.78, -4.7, 33.27], [-3.15, -4.82, 32.27], [1.12, -8.14, 32.33], [-0.12, -4.76, 31.93], [-1.98, -8.29, 32.03], [-2.89, -7.1, 32.02], [0.75, -5.95, 31.84], [0.78, -3.6, 31.71], [-2.9, -9.44, 31.82], [-1.2, -4.78, 30.93], [-0.97, -8.21, 30.97], [-4.04, -8.15, 50.75], [2.05, -4.76, 50.76], [-0.03, -11.55, 49.5], [4.26, -8.15, 49.5], [3.04, -4.76, 49.69], [-5.02, -8.15, 49.68], [-5.95, -6.99, 49.75], [3.97, -5.92, 49.75], [-2.25, -10.38, 49.75], [0.27, -2.54, 49.75], [2.3, -4.77, 48.4], [-4.28, -8.15, 48.39], [-1.03, -1.37, 47.29], [-0.95, -11.55, 47.29], [3.0, -4.77, 46.12], [-4.99, -8.16, 46.12], [-0.08, -11.55, 46.1], [4.31, -8.16, 46.1], [3.42, -6.98, 46.11], [-5.4, -5.94, 46.12], [0.82, -10.38, 46.12], [3.42, -9.33, 46.12], [-0.94, -11.55, 44.91], [-1.05, -1.38, 44.91], [-4.16, -8.16, 43.81], [2.17, -4.77, 43.81], [-0.1, -11.55, 42.62], [4.33, -8.16, 42.61], [3.04, -4.77, 42.62], [-5.02, -8.16, 42.61], [-5.91, -6.98, 42.61], [3.92, -5.95, 42.62], [-2.29, -10.37, 42.62], [0.31, -2.56, 42.62], [2.17, -4.77, 41.42], [-4.16, -8.16, 41.42], [-1.05, -1.37, 40.32], [-0.94, -11.55, 40.32], [3.01, -4.77, 39.13], [-5.0, -8.16, 39.13], [-0.07, -11.55, 39.13], [4.3, -8.16, 39.13], [3.42, -6.98, 39.13], [-5.4, -5.95, 39.13], [0.81, -10.37, 39.13], [3.42, -9.34, 39.13], [-0.94, -11.55, 37.94], [-1.05, -1.38, 37.94], [-4.16, -8.16, 36.84], [2.17, -4.77, 36.84], [-0.16, -11.55, 35.61], [4.31, -8.14, 35.67], [2.98, -4.76, 35.59], [-5.03, -8.15, 35.66], [-5.92, -6.97, 35.64], [3.88, -5.94, 35.56], [-2.32, -10.38, 35.59], [0.29, -2.53, 35.63], [2.06, -4.75, 34.45], [-4.15, -8.14, 34.47], [-1.2, -1.39, 33.38], [-0.64, -11.46, 33.33], [2.88, -4.99, 30.88], [-5.11, -8.2, 32.38], [0.01, -11.55, 32.03], [4.27, -8.11, 32.1], [3.34, -6.96, 32.06], [-5.3, -5.95, 31.98], [0.96, -10.39, 31.82], [3.38, -9.3, 31.94], [-0.96, -11.57, 30.94], [-0.95, -1.28, 31.02]], "largest_force_eV_per_A": 0.038}, "notes_on_the_results": {"warnings": ["The interface has rearranged, moving an atom of Ca in CaSO₄ by 1.3 Å. The work includes that, and another search could end elsewhere."]}, "run_times": ["structure search with the learned potential PET-MAD and D3 (234 atoms): 859 s on 16 vCPUs (AMD EPYC).", "r²SCAN+rVV10 potentials and edges of a bulk crystal in our DFT code, 2 runs (5 to 12 atoms): 5 s each on 16 vCPUs (AMD EPYC).", "HSE06 band edges of a bulk crystal in our DFT code, 2 runs (5 to 12 atoms): 8 to 9 s each on 16 vCPUs (AMD EPYC, Intel Xeon).", "r²SCAN+rVV10 relaxation of a slab in our DFT code, 4 runs (90 to 234 atoms): 67 to 2,075 s each on 16 vCPUs (AMD EPYC).", "r²SCAN+rVV10 single point of a slab in our DFT code, 3 runs (90 to 234 atoms): 39 to 171 s each on 16 vCPUs (AMD EPYC)."]}